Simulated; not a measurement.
{"formula": "Ba9SrTi10O30", "space_group": "P4", "property": "relaxed structure and ground state", "method": {"name": "r²SCAN+D4", "program": "dft", "in_general": "The crystal is relaxed with density functional theory in a plane-wave PAW code, using r²SCAN+D4, with spin. That is r²SCAN, a meta-GGA functional, with the D4 correction for dispersion forces. DFT starts from a learned potential's guess (PET-MAD or PET-OMat) where that lies near the starting structure, and from the starting structure too where the guess goes far. A few collinear magnetic orders are tried wherever a moment survives, and the relaxation keeps the starting symmetry unless such an order lowers it. All this is at 0 K, for perfectly ordered crystals, without zero-point energy, spin–orbit coupling or a Hubbard U. D4 adds an attraction between pairs of atoms, whose strength goes by their elements, their numbers of neighbours and their estimated charges, and a term for triples. For many elements the pairs' strength can change abruptly with the number of neighbours, which put steps of up to 40 meV per atom in the energies of their measured crystals as we scaled the cells. Such steps turned up with Be, Na, Mg, K, Ca, Cr, Mn, Fe, Co, Ni, Rb, Sr, Tc, Ru, Pd, In, Sn, Cs, Ba, Eu, Re, Os, Tl and Pb, though seldom with some of them. Smaller ones, of up to about 7 meV per atom, also turned up with some of the other elements, most often Mo and W.", "caveats": ["The real crystal has Ba and Sr at random. This is an ordered model of it, in a supercell of ten formula units."]}, "notes": ["The dispersion term of r²SCAN+D4 can change abruptly with an atom's number of neighbours. As we scaled measured crystals' cells, this put steps of up to 14 meV per atom in the energies of some with Sr, and of up to 10 meV per atom in the energies of some with Ba. We didn't check this crystal or its elements' references for such a step. One could make its cell and energy wrong."], "structure": {"cell": {"a": 8.855, "c": 8.142}, "sites": [["Ba", "1a", 0, 0, 0], ["Ba", "4d", 0.1995, 0.4007, -0.0004], ["Ba", "4d", 0.1997, 0.4004, 0.5], ["Sr", "1a", 0, 0, 0.4927], ["Ti", "1b", 0.5, 0.5, 0.2416], ["Ti", "1b", 0.5, 0.5, 0.7411], ["Ti", "4d", 0.0998, 0.7013, 0.2429], ["Ti", "4d", 0.0993, 0.7022, 0.7397], ["O", "1b", 0.5, 0.5, 0.0165], ["O", "1b", 0.5, 0.5, 0.5164], ["O", "2c", 0, 0.5, 0.2608], ["O", "2c", 0, 0.5, 0.7574], ["O", "4d", 0.0986, 0.1975, 0.2635], ["O", "4d", 0.0991, 0.1987, 0.7583], ["O", "4d", 0.0995, 0.7013, 0.0177], ["O", "4d", 0.0988, 0.705, 0.5155], ["O", "4d", 0.3003, 0.6012, 0.26], ["O", "4d", 0.3, 0.6011, 0.7589]], "relaxed_in": "r²SCAN+D4", "starting_structure": "a guess, made by putting Sr on some of the Ba sites of a supercell of BaTiO3", "before_relaxation": {"space_group": "P4", "cell": {"a": 8.901, "c": 8.027}, "sites": [["Ba", "1a", 0, 0, 0], ["Ba", "4d", 0.2, 0.4, 0], ["Ba", "4d", 0.2, 0.4, 0.5], ["Sr", "1a", 0, 0, 0.5], ["Ti", "1b", 0.5, 0.5, 0.239], ["Ti", "1b", 0.5, 0.5, 0.739], ["Ti", "4d", 0.1, 0.7, 0.239], ["Ti", "4d", 0.1, 0.7, 0.739], ["O", "1b", 0.5, 0.5, 0.0105], ["O", "1b", 0.5, 0.5, 0.5105], ["O", "2c", 0, 0.5, 0.256], ["O", "2c", 0, 0.5, 0.756], ["O", "4d", 0.1, 0.2, 0.256], ["O", "4d", 0.1, 0.2, 0.756], ["O", "4d", 0.1, 0.7, 0.0105], ["O", "4d", 0.1, 0.7, 0.5105], ["O", "4d", 0.3, 0.6, 0.256], ["O", "4d", 0.3, 0.6, 0.756]]}}, "values": {"volume_Å3_per_atom": 12.77, "density_g_per_cm3": 5.94, "formation_energy_eV_per_atom": -3.465, "band_gap_eV": 2.24, "magnetic_order": "none"}, "notes_on_the_results": {"notes": ["Relaxed Ba₉SrTi₁₀O₃₀: space group P4, 50 atoms in the primitive cell, 12.77 Å³ per atom, 5.94 g/cm³", "Neighbours: Ba1, Ba2 and Ba3 have 12 O at 2.77 to 2.94 Å [BaO₁₂ cuboctahedron]. Sr has 12 O (4 at 2.70, 4 at 2.76 and 4 at 2.92 Å) [SrO₁₂ cuboctahedron]. Ti1, Ti2 and Ti4 have 6 O (5 at 1.83 to 2.00 and 1 at 2.24 to 2.26 Å) [TiO₆ octahedron, uneven bonds, angles 85 to 95°]. Ti3 has 6 O at 1.83 to 2.22 Å [TiO₆ octahedron, uneven bonds, angles 84 to 95°]. O1, O2 and O7 have 2 Ti (1 at 1.83 and 1 at 2.24 to 2.26 Å) (180° apart) and 4 Ba at 2.79 to 2.81 Å. O3, O4, O9 and O10 have 2 Ti at 1.99 to 2.00 Å (171 to 172° apart) and 4 Ba at 2.77 to 2.91 Å. O5 and O6 have 2 Ti at 1.97 to 1.98 Å (170 to 171° apart), 1 Sr at 2.70 to 2.92 Å and 3 Ba at 2.78 to 2.94 Å. O8 has 2 Ti at 1.83 and 2.22 Å (178° apart), 1 Sr at 2.76 Å and 3 Ba (1 at 2.80, 1 at 2.81 and 1 at 2.84 Å). The shortest Ba–Ti distance is 3.41 Å, Sr–Ti 3.43 Å, Ti–Ti 3.93 Å, Ba–Ba 3.95 Å and Ba–Sr 3.96 Å.", "Formation energy: −3.465 eV per atom, from bcc Ba (space group Im-3m), fcc Sr (space group Fm-3m, ferromagnetic in r²SCAN+D4, unlike the real metal; the moments lower it by about 8 meV per atom), ω-Ti (space group P6/mmm; r²SCAN+D4 puts this form 18 meV per atom lower than hcp Ti) and O₂ molecules.", "Magnetism: no moments survive from a start with parallel spins.", "Band gap (r²SCAN+D4): 2.24 eV. Whether it is direct is left open, since the calculated cell is nearly 10 copies of a smaller one, whose bands it folds together."]}, "run_times": {"this_calculation": ["The learned potential PET-MAD, first guess at the structure, which DFT may not use (50 atoms): 13 s on 4 vCPUs (AMD EPYC).", "r²SCAN+D4 single point, 2 runs (50 atoms): 19 s (54 k-points) and 38 s (3×3×3 k-mesh, spin-polarised) on 16 vCPUs (AMD EPYC).", "r²SCAN+D4 relaxation (50 atoms, 3×3×3 k-mesh, 7 steps): 93 s on 16 vCPUs (AMD EPYC).", "r²SCAN+D4 single point with band energies, 5 runs (50 atoms, 3×3×3 k-mesh): from 25 s (bands at 6 k-points) to 54 s (bands at 31 k-points) on 16 vCPUs (AMD EPYC), summing to 3.6 min.", "Together these used 98 vCPU-minutes."]}}